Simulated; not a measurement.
{"material": "Cmcm LaRh(001) on Pca2₁ PtGeSe(010)", "family": "metals on semiconductors and insulators", "design": {"substrate": "PtGeSe", "film": "LaRh", "fit": 1}, "method": "One abrupt interface between two stoichiometric slabs in vacuum, at 0 K, with the film strained to the substrate. Each crystal was relaxed beforehand in r²SCAN+rVV10 in VASP. The learned potential PET-MAD ranked its faces and endings, and with D3 chose the arrangement, and but for a ferromagnet set the film's thinning and inner displacements and each slab's far face, which DFT holds as they are. r²SCAN+rVV10 in our DFT code (PAW, 480 eV, dipole correction) relaxed up to 6 Å on each side of the interface, and the same atoms of each slab alone, for up to three pairs of endings. The values are those of the pair with the highest work of separation less what its two cuts cost in the potential. Band edges are those of the unstrained bulk crystals in HSE06, plus any spin–orbit shift from r²SCAN in VASP, lined up by the atoms' potentials in each slab's middle, and followed to the interface along any field there.", "check_against_measurements": {"summary": "The barriers were compared with published measurements on 249 pairs, whatever face was measured and with a pair's two barriers related by its measured gap, and were 0.45 eV off for electrons and 0.53 for holes (root mean square), with the largest misses on wide gaps. Their differences between two substrates under one metal beat predicting none, though for electrons only narrowly without the gaps of over 5 eV, but those between two metals on one substrate didn't: they were 0.44 eV off against 0.38, though 70% of those measured at 0.2 eV or more had the right sign. The works were compared with those of 62 pairs, mostly from liquid drops on ceramics or glass and then raised by 28% (the median by which the solid metals' calculated surface energies exceed their liquids' measured surface tensions), and were 0.76 J/m² too high on average, most of all on nitrides, SiC and diamond, and their differences were worse than predicting none (1.04 against 0.54 J/m²). The dipole is unchecked. Where two metals' barriers were calculated to differ by 0.65 eV or more, the measured difference was typically a third of that, so a ranking of metals is the calculation's, and may not hold in real contacts. The 25 electron barriers that were calculated at 0.6 eV or less, with 1.5 eV or more for holes, were 0.5 eV too low on average. About a fifth of the library was added after this comparison: most of its magnets, ordered alloys and semimetals, every crystal of over 24 atoms, and those with Pr, Nd or a noble gas. Eleven electron barriers with those metals, seven of them Cr's, were then 0.77 eV off, or 0.43 without Cr on BN, which was 2.2 eV too low. Three more were stopped unfinished.", "properties": {"electron barrier": {"bar": "missed, with an error in a change of substrate of 0.63 eV, against a bar of 0.40 and 1.31 for predicting no change", "least_change_taken_as_resolved": "0.65 eV"}, "hole barrier": {"bar": "missed, with an error in a change of substrate of 0.80 eV, against a bar of 0.40 and 1.71 for predicting no change", "least_change_taken_as_resolved": "0.8 eV"}}, "failed": {"a barrier's change between two metals on one substrate": "an error of 0.44 eV, against a bar of 0.40 and 0.38 for predicting no change", "work of separation": "an error in a change of 1.04 J/m², against a bar of 0.45 and 0.54 for predicting no change"}}, "known_limit": "Against measurements of liquid metals on crystals with a gap, this method's works of separation did worse than predicting no change. They are those of ideal, clean faces, and can be many times the measured ones, above all on diamond, SiC and nitrides.", "warnings": ["Nothing tests whether the two crystals would react, or whether this interface could be grown. Other faces, endings or oxygen contents can give very different values."], "caution": "Some of these results are doubtful; see the notes after them.", "substrate": {"formula": "PtGeSe", "space_group": "Pca2_1", "lattice_lengths_A": [6.037, 6.093, 6.01], "face": "(010)", "cells_in_the_ending": 1, "outer_planes_before_relaxing": "Se₂, Pt₂ at 0.8 Å, Ge₂ at 1.5 Å, Ge₂ at 3.0 Å", "hse06_gap_eV": 0.9, "spin_orbit_coupling_included": true, "bare_ionisation_energy_eV": 5.9, "bare_electron_affinity_eV": 5.0}, "film": {"formula": "LaRh", "space_group": "Cmcm", "lattice_lengths_A": [3.966, 11.513, 4.098], "face": "(001)", "cells_in_the_ending": 1, "outer_planes_before_relaxing": "LaRh, LaRh at 2.0 Å", "bare_work_function_eV": 2.91}, "fit": "3 cells of LaRh(001) on 2 of PtGeSe(010), with [3-10] along [101], in 72.6 Å² and 132 atoms; the film is strained by +4.4% and +1.5% in the plane and −3.5% along its normal", "values": {"electron_barrier_eV": 0.16, "hole_barrier_eV": 0.73, "work_of_separation_J_per_m2": 1.83, "shortest_distance_across_A": 2.53, "interface_dipole_eV": -2.25}, "standard_errors": {"electron_barrier_eV": 0.2, "hole_barrier_eV": 0.2}, "definitions": {"electron_barrier_eV": "The substrate's conduction edge less the Fermi level.", "hole_barrier_eV": "The Fermi level less the substrate's valence edge.", "work_of_separation_J_per_m2": "The energy to part the interface into two relaxed slabs, with the film still strained.", "shortest_distance_across_A": "The shortest distance between an atom of the substrate and one of the film.", "interface_dipole_eV": "How far joining raises the film's levels against the substrate's, from where a common vacuum level puts them.", "standard_errors": "Rough allowances for tied endings, a field in a slab or charge in r²SCAN's bands. They aren't statistical, and leave out the method's own error."}, "search": ["the learned potential PET-MAD, with D3's dispersion, relaxed 32 placings, and has a work of separation of 2.07 J/m² for this one", "PtGeSe ends, before relaxing and in one cell of its face, in Se₂, Pt₂ at 0.8 Å, Ge₂ at 1.5 Å, Ge₂ at 3.0 Å", "LaRh ends, before relaxing and in one cell of its face, in LaRh, LaRh at 2.0 Å"], "other_endings": [], "bonding": "shortest distance across 2.53 Å (Rh–Se, the film's atom first); contacts within 1.17 times their covalent radii and 0.7 Å of both atoms' shortest: Rh–Se 5.5 per nm² at 2.53–2.69 Å, Rh–Pt 2.8 per nm² at 2.85–3.03 Å, La–Pt 5.5 per nm² at 2.86–3.44 Å, La–Se 5.5 per nm² at 2.87–3.11 Å, La–Ge 1.4 per nm² at 3.22 Å", "structure": {"cell_A": [[6.01, 6.037, 0.0], [-6.01, 6.037, 0.0], [0.0, 0.0, 48.0]], "symbols": "Se Se Pt Pt Ge Ge Ge Ge Pt Pt Se Se Se Se Pt Pt Ge Ge Ge Ge Pt Pt Se Se Se Se Pt Pt Ge Ge Ge Ge Pt Pt Se Se Se Se Pt Pt Ge Ge Ge Ge Pt Pt Se Se Se Se Pt Pt Ge Ge Ge Ge Pt Pt Se Se Se Se Pt Pt Ge Ge Ge Ge Pt Pt Se Se Se Se Pt Pt Ge Ge Ge Ge Pt Pt Se Se Se Se Pt Pt Ge Ge Ge Ge Pt Pt Se Se La Rh La Rh La Rh La Rh La Rh La Rh La Rh La Rh La Rh La Rh La Rh La Rh La Rh La Rh La Rh La Rh La Rh La Rh", "substrate_atoms": 96, "positions_from_the_learned_potential_A": [[3.71, 5.34, 6.88], [0.71, 3.72, 6.88], [5.99, 6.03, 7.76], [2.98, 3.03, 7.76], [-3.73, 6.74, 8.29], [-0.72, 8.35, 8.29], [5.25, 5.31, 9.93], [2.25, 3.74, 9.94], [3.0, 6.0, 10.59], [-0.01, 3.06, 10.59], [0.68, 0.71, 11.33], [-2.32, 8.34, 11.34], [3.7, 5.33, 13.01], [0.69, 3.72, 13.01], [0.02, 0.05, 13.76], [-2.98, 9.0, 13.76], [-3.71, 6.75, 14.46], [-0.71, 8.34, 14.46], [-0.71, 11.36, 15.99], [2.3, 3.73, 15.99], [3.03, 5.98, 16.69], [0.02, 3.07, 16.69], [0.69, 0.7, 17.44], [-2.31, 8.35, 17.44], [3.7, 5.33, 19.1], [0.69, 3.72, 19.1], [0.02, 0.05, 19.86], [-2.98, 9.0, 19.86], [-3.71, 6.75, 20.56], [-0.71, 8.34, 20.56], [-0.71, 11.36, 22.08], [2.3, 3.73, 22.08], [3.03, 5.98, 22.78], [0.02, 3.07, 22.78], [0.69, 0.7, 23.53], [-2.31, 8.35, 23.53], [3.69, 5.36, 25.22], [0.7, 3.72, 25.19], [0.0, 0.03, 25.96], [-2.97, 9.04, 25.93], [-3.76, 6.79, 26.49], [-0.69, 8.34, 26.61], [-0.68, 11.32, 28.26], [2.31, 3.75, 28.16], [3.09, 5.96, 28.96], [0.07, 3.06, 28.92], [-5.3, 6.73, 29.81], [-2.18, 8.2, 29.57], [-2.3, 5.34, 6.88], [0.71, 9.75, 6.88], [-0.02, 6.03, 7.76], [2.98, 9.07, 7.76], [2.28, 6.74, 8.29], [-0.72, 2.32, 8.29], [-0.76, 5.31, 9.93], [2.25, 9.78, 9.94], [-3.01, 6.0, 10.59], [-0.01, 9.1, 10.59], [0.68, 6.75, 11.33], [3.69, 8.34, 11.34], [-2.31, 5.33, 13.01], [0.69, 9.76, 13.01], [0.02, 6.09, 13.76], [3.03, 9.0, 13.76], [2.3, 6.75, 14.46], [-0.71, 2.3, 14.46], [-0.71, 5.32, 15.99], [-3.71, 3.73, 15.99], [-2.98, 5.98, 16.69], [0.02, 9.11, 16.69], [0.69, 6.74, 17.44], [3.7, 8.35, 17.44], [-2.31, 5.33, 19.1], [0.69, 9.76, 19.1], [0.02, 6.09, 19.86], [3.03, 9.0, 19.86], [2.3, 6.75, 20.56], [-0.71, 2.3, 20.56], [-0.71, 5.32, 22.08], [-3.71, 3.73, 22.08], [-2.98, 5.98, 22.78], [0.02, 9.11, 22.78], [0.69, 6.74, 23.53], [3.7, 8.35, 23.53], [-2.3, 5.32, 25.18], [0.7, 9.76, 25.2], [0.04, 6.07, 25.97], [3.03, 9.0, 25.94], [2.3, 6.75, 26.69], [-0.7, 2.3, 26.63], [-0.69, 5.25, 28.18], [2.27, 9.78, 28.15], [-2.97, 5.97, 28.66], [0.06, 9.07, 28.88], [0.67, 6.66, 29.76], [-2.2, 2.39, 29.56], [-0.5, 1.58, 41.12], [-2.6, 7.6, 40.89], [2.47, 3.58, 39.21], [-0.63, 3.6, 39.08], [-0.19, 1.59, 37.22], [-2.89, 7.59, 37.19], [2.52, 3.47, 35.32], [-0.72, 3.54, 35.36], [-0.2, 1.44, 33.16], [-2.97, 7.65, 33.38], [2.2, 3.74, 31.39], [-0.9, 3.44, 31.6], [-0.5, 9.63, 41.12], [-2.6, 3.57, 40.89], [-3.54, 5.6, 39.21], [5.38, 5.61, 39.08], [-0.19, 9.64, 37.22], [-2.89, 3.57, 37.19], [-3.51, 5.69, 35.3], [5.26, 5.65, 35.33], [-0.32, 9.77, 33.15], [-2.92, 3.63, 33.61], [-3.03, 5.49, 31.46], [4.9, 5.47, 31.26], [-0.5, 5.61, 41.12], [3.41, 5.59, 40.89], [2.47, 7.61, 39.21], [-0.63, 7.62, 39.08], [-0.19, 5.61, 37.22], [3.12, 5.58, 37.19], [2.53, 7.62, 35.45], [-0.73, 7.63, 35.21], [-0.18, 5.53, 33.57], [3.08, 5.51, 33.5], [2.43, 7.58, 31.92], [-0.8, 7.57, 31.66]], "relaxed_positions_A": [[3.71, 5.34, 6.88], [0.71, 3.72, 6.88], [5.99, 6.03, 7.76], [2.98, 3.03, 7.76], [-3.73, 6.74, 8.29], [-0.72, 8.35, 8.29], [5.25, 5.31, 9.93], [2.25, 3.74, 9.94], [3.0, 6.0, 10.59], [-0.01, 3.06, 10.59], [0.68, 0.71, 11.33], [-2.32, 8.34, 11.34], [3.7, 5.33, 13.01], [0.69, 3.72, 13.01], [0.02, 0.05, 13.76], [-2.98, 9.0, 13.76], [-3.71, 6.75, 14.46], [-0.71, 8.34, 14.46], [-0.71, 11.36, 15.99], [2.3, 3.73, 15.99], [3.03, 5.98, 16.69], [0.02, 3.07, 16.69], [0.69, 0.7, 17.44], [-2.31, 8.35, 17.44], [3.7, 5.33, 19.1], [0.69, 3.72, 19.1], [0.02, 0.05, 19.86], [-2.98, 9.0, 19.86], [-3.71, 6.75, 20.56], [-0.71, 8.34, 20.56], [-0.71, 11.36, 22.08], [2.3, 3.73, 22.08], [3.03, 5.98, 22.78], [0.02, 3.07, 22.78], [0.69, 0.7, 23.53], [-2.31, 8.35, 23.53], [3.69, 5.36, 25.21], [0.7, 3.73, 25.18], [-0.01, 0.05, 25.95], [-2.98, 9.04, 25.93], [-3.77, 6.8, 26.52], [-0.7, 8.34, 26.62], [-0.67, 11.35, 28.26], [2.34, 3.75, 28.18], [3.11, 5.97, 28.96], [0.1, 3.08, 28.93], [-5.3, 6.73, 29.8], [-2.14, 8.2, 29.58], [-2.3, 5.34, 6.88], [0.71, 9.75, 6.88], [-0.02, 6.03, 7.76], [2.98, 9.07, 7.76], [2.28, 6.74, 8.29], [-0.72, 2.32, 8.29], [-0.76, 5.31, 9.93], [2.25, 9.78, 9.94], [-3.01, 6.0, 10.59], [-0.01, 9.1, 10.59], [0.68, 6.75, 11.33], [3.69, 8.34, 11.34], [-2.31, 5.33, 13.01], [0.69, 9.76, 13.01], [0.02, 6.09, 13.76], [3.03, 9.0, 13.76], [2.3, 6.75, 14.46], [-0.71, 2.3, 14.46], [-0.71, 5.32, 15.99], [-3.71, 3.73, 15.99], [-2.98, 5.98, 16.69], [0.02, 9.11, 16.69], [0.69, 6.74, 17.44], [3.7, 8.35, 17.44], [-2.31, 5.33, 19.1], [0.69, 9.76, 19.1], [0.02, 6.09, 19.86], [3.03, 9.0, 19.86], [2.3, 6.75, 20.56], [-0.71, 2.3, 20.56], [-0.71, 5.32, 22.08], [-3.71, 3.73, 22.08], [-2.98, 5.98, 22.78], [0.02, 9.11, 22.78], [0.69, 6.74, 23.53], [3.7, 8.35, 23.53], [-2.31, 5.34, 25.18], [0.7, 9.76, 25.19], [0.04, 6.09, 25.96], [3.03, 8.99, 25.93], [2.3, 6.76, 26.69], [-0.7, 2.3, 26.65], [-0.65, 5.28, 28.19], [2.3, 9.79, 28.13], [-2.93, 5.98, 28.69], [0.08, 9.1, 28.86], [0.69, 6.74, 29.71], [-2.19, 2.4, 29.55], [-0.5, 1.58, 41.29], [-2.6, 7.59, 41.05], [2.48, 3.58, 39.38], [-0.62, 3.59, 39.24], [-0.18, 1.58, 37.38], [-2.89, 7.59, 37.36], [2.51, 3.48, 35.43], [-0.76, 3.57, 35.47], [-0.16, 1.46, 33.22], [-2.9, 7.61, 33.39], [2.24, 3.71, 31.4], [-0.8, 3.42, 31.6], [-0.5, 9.63, 41.29], [-2.6, 3.57, 41.05], [-3.53, 5.59, 39.38], [5.39, 5.61, 39.24], [-0.18, 9.63, 37.38], [-2.89, 3.56, 37.36], [-3.55, 5.65, 35.42], [5.24, 5.6, 35.42], [-0.3, 9.75, 33.23], [-2.83, 3.6, 33.63], [-3.04, 5.43, 31.49], [4.95, 5.46, 31.31], [-0.5, 5.6, 41.29], [3.41, 5.58, 41.05], [2.48, 7.6, 39.38], [-0.62, 7.62, 39.24], [-0.18, 5.61, 37.38], [3.12, 5.58, 37.36], [2.52, 7.63, 35.55], [-0.79, 7.64, 35.35], [-0.16, 5.53, 33.62], [3.15, 5.52, 33.55], [2.47, 7.55, 31.92], [-0.73, 7.44, 31.68]], "largest_force_eV_per_A": 0.057}, "notes_on_the_results": {"warnings": ["The Fermi level has reached r²SCAN's own conduction band, whose carriers hold it back, so the barriers are less sure. The edges are read just behind the relaxed atoms."]}, "run_times": ["structure search with the learned potential PET-MAD and D3 (132 atoms): 224 s on 16 vCPUs (AMD EPYC).", "r²SCAN+rVV10 potentials and edges of a bulk crystal in our DFT code (12 atoms): 9 s on 16 vCPUs (AMD EPYC).", "HSE06 band edges of a bulk crystal in our DFT code (12 atoms): 22 s on 16 vCPUs (AMD EPYC).", "r²SCAN+rVV10 relaxation of a slab in our DFT code, 3 runs (36 to 132 atoms): 104 to 423 s each on 16 vCPUs (AMD EPYC).", "r²SCAN+rVV10 single point of a slab in our DFT code, 3 runs (36 to 132 atoms): 34 to 507 s each on 16 vCPUs (AMD EPYC, Intel Xeon)."]}